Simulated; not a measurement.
{"series": "Selective deposition: RuO₄ [ruthenium tetroxide] on a layer of each inhibitor on amorphous Si₃N₄ with 4.3 NH₂ and 4.3 NH per nm²", "what_changes": "the inhibitor", "about": "These values are gathered from the members' own records, and the series may have further members that aren't given here. A pair of members is compared in the methods that have both. The methods disagree on it if two put it in opposite orders, each by more than any stated margin, and it's otherwise too close to tell if one is within that margin. Signs are counted likewise. A percentage is null where the mean size is within the margin. Agreement between methods doesn't show that they're right.", "quantities": [{"quantity": "the whole precursor's adsorption energy on the full layer, in eV", "methods_and_checks": ["Plane-wave PAW DFT on slabs in the DFT code. Learned potentials proposed the structures, r²SCAN+rVV10 converged them, and any other method is a single point on those. Energies have no zero-point terms. Each member has the fastest of its searched reactions, by transition-state theory at 250 °C and 10 Pa, so the sort can change along the series. A product can fall back until its by-product leaves, or until a further step uses it up, which is assumed to take a second. An H atom that splits off an arriving molecule on a metal is assumed not to return. The layer is one packing in a small periodic cell, on an ideal slab, and a missing molecule repeats in every cell. A real layer has a range of gaps, and boundaries and dirt, and can spread aside to make room. A co-reactant can also change it, as by hydrolysing a silane's remaining ligands. So these numbers don't say whether a real film grows. No barrier in a layer has been checked against a measurement. Forty cases on layers were searched again, from another seed and with twice the effort. In r²SCAN+rVV10, 76 bound states moved by 0.06 eV on average (5% of the binding), and three were lower by 0.2 to 0.9 eV. 126 reactions' tops moved by 0.15 eV (13% of their mean distance from the gas's level): 12 were lower by 0.2 to 1.3 eV, and 14 higher by 0.2 to 1.0. So the fastest rate at 250 °C moved over a hundredfold on 17 of 75 faces. Both searches share their potentials and their rules for sites, and can miss the same path. These are calculated steps on ideal slabs, and no forecast of whether or where a film grows, even where the methods agree. A rule that we built on such steps called 22 of 50 published cases of selective deposition rightly (44%), where always saying “no selectivity” gets 25."], "members": [{"member": "BuNH₂ [butylamine]", "note": "It's held by a transfer of charge, with no bond, and so this depends on its coverage.", "r²SCAN+rVV10": -1.27, "rev-vdW-DF2": -1.1, "optB88-vdW": -1.34, "HSE06-D3(BJ)": -1.08}, {"member": "HCOOH [formic acid]", "r²SCAN+rVV10": -0.53, "rev-vdW-DF2": -0.44, "optB88-vdW": -0.6, "HSE06-D3(BJ)": -0.51}, {"member": "Hacac [acetylacetone (enol)]", "r²SCAN+rVV10": -0.49, "rev-vdW-DF2": -0.4, "optB88-vdW": -0.56, "HSE06-D3(BJ)": -0.4}, {"member": "Hhfac [hexafluoroacetylacetone (enol)]", "r²SCAN+rVV10": -0.49, "rev-vdW-DF2": -0.35, "optB88-vdW": -0.56, "HSE06-D3(BJ)": -0.37}, {"member": "Hthd [2,2,6,6-tetramethyl-3,5-heptanedione (enol)]", "r²SCAN+rVV10": -0.55, "rev-vdW-DF2": -0.5, "optB88-vdW": -0.66, "HSE06-D3(BJ)": -0.38}, {"member": "MeSO₃H [methanesulfonic acid]", "r²SCAN+rVV10": -0.63, "rev-vdW-DF2": -0.43, "optB88-vdW": -0.62, "HSE06-D3(BJ)": -0.6}, {"member": "OctPO₃H₂ [octylphosphonic acid]", "r²SCAN+rVV10": -0.47, "rev-vdW-DF2": -0.28, "optB88-vdW": -0.48, "HSE06-D3(BJ)": -0.39}, {"member": "Si(nBu)(OH)₃ [butyltrihydroxysilane]", "r²SCAN+rVV10": -0.44, "rev-vdW-DF2": -0.32, "optB88-vdW": -0.53, "HSE06-D3(BJ)": -0.41}, {"member": "Si(nPr)Cl₃ [trichloro(propyl)silane]", "r²SCAN+rVV10": -0.45, "rev-vdW-DF2": -0.36, "optB88-vdW": -0.53, "HSE06-D3(BJ)": -0.4}, {"member": "benzotriazole", "r²SCAN+rVV10": -0.73, "rev-vdW-DF2": -0.52, "optB88-vdW": -0.78, "HSE06-D3(BJ)": -0.64}, {"member": "butanal", "r²SCAN+rVV10": -0.8, "rev-vdW-DF2": -0.62, "optB88-vdW": -0.83, "HSE06-D3(BJ)": -0.73}, {"member": "nPrCOOH [butanoic acid]", "r²SCAN+rVV10": -0.59, "rev-vdW-DF2": -0.45, "optB88-vdW": -0.65, "HSE06-D3(BJ)": -0.54}, {"member": "tBuCOOH [pivalic acid]", "r²SCAN+rVV10": -0.35, "rev-vdW-DF2": -0.3, "optB88-vdW": -0.43, "HSE06-D3(BJ)": -0.3}, {"member": "triazole [1,2,4-triazole]", "r²SCAN+rVV10": -0.68, "rev-vdW-DF2": -0.48, "optB88-vdW": -0.68, "HSE06-D3(BJ)": -0.64}]}, {"quantity": "the energy of the fastest reaction's top on the full layer, from the reactants, in eV"}, {"quantity": "the whole precursor's adsorption energy on the layer with one molecule missing, in eV", "methods_and_checks": ["Plane-wave PAW DFT on slabs in the DFT code. Learned potentials proposed the structures, r²SCAN+rVV10 converged them, and any other method is a single point on those. Energies have no zero-point terms. Each member has the fastest of its searched reactions, by transition-state theory at 250 °C and 10 Pa, so the sort can change along the series. A product can fall back until its by-product leaves, or until a further step uses it up, which is assumed to take a second. An H atom that splits off an arriving molecule on a metal is assumed not to return. The layer is one packing in a small periodic cell, on an ideal slab, and a missing molecule repeats in every cell. A real layer has a range of gaps, and boundaries and dirt, and can spread aside to make room. A co-reactant can also change it, as by hydrolysing a silane's remaining ligands. So these numbers don't say whether a real film grows. No barrier in a layer has been checked against a measurement. Forty cases on layers were searched again, from another seed and with twice the effort. In r²SCAN+rVV10, 76 bound states moved by 0.06 eV on average (5% of the binding), and three were lower by 0.2 to 0.9 eV. 126 reactions' tops moved by 0.15 eV (13% of their mean distance from the gas's level): 12 were lower by 0.2 to 1.3 eV, and 14 higher by 0.2 to 1.0. So the fastest rate at 250 °C moved over a hundredfold on 17 of 75 faces. Both searches share their potentials and their rules for sites, and can miss the same path. These are calculated steps on ideal slabs, and no forecast of whether or where a film grows, even where the methods agree. A rule that we built on such steps called 22 of 50 published cases of selective deposition rightly (44%), where always saying “no selectivity” gets 25."], "members": [{"member": "BuNH₂ [butylamine]", "note": "It's held by a transfer of charge, with no bond, and so this depends on its coverage. The full layer's own pose binds less well without the missing molecule.", "r²SCAN+rVV10": -0.96, "rev-vdW-DF2": -0.85, "optB88-vdW": -1.02, "HSE06-D3(BJ)": -0.79}, {"member": "HCOOH [formic acid]", "r²SCAN+rVV10": -0.67, "rev-vdW-DF2": -0.52, "optB88-vdW": -0.7, "HSE06-D3(BJ)": -0.61}, {"member": "Hacac [acetylacetone (enol)]", "r²SCAN+rVV10": -0.63, "rev-vdW-DF2": -0.48, "optB88-vdW": -0.69, "HSE06-D3(BJ)": -0.49}, {"member": "Hhfac [hexafluoroacetylacetone (enol)]", "r²SCAN+rVV10": -0.79, "rev-vdW-DF2": -0.64, "optB88-vdW": -0.86, "HSE06-D3(BJ)": -0.65}, {"member": "Hthd [2,2,6,6-tetramethyl-3,5-heptanedione (enol)]", "r²SCAN+rVV10": -0.78, "rev-vdW-DF2": -0.67, "optB88-vdW": -0.89, "HSE06-D3(BJ)": -0.72}, {"member": "MeSO₃H [methanesulfonic acid]", "r²SCAN+rVV10": -0.72, "rev-vdW-DF2": -0.58, "optB88-vdW": -0.79, "HSE06-D3(BJ)": -0.67}, {"member": "OctPO₃H₂ [octylphosphonic acid]", "r²SCAN+rVV10": -0.54, "rev-vdW-DF2": -0.41, "optB88-vdW": -0.62, "HSE06-D3(BJ)": -0.51}, {"member": "Si(nBu)(OH)₃ [butyltrihydroxysilane]", "r²SCAN+rVV10": -0.84, "rev-vdW-DF2": -0.75, "optB88-vdW": -0.95, "HSE06-D3(BJ)": -0.81}, {"member": "Si(nPr)Cl₃ [trichloro(propyl)silane]", "r²SCAN+rVV10": -0.62, "rev-vdW-DF2": -0.41, "optB88-vdW": -0.62, "HSE06-D3(BJ)": -0.5}, {"member": "benzotriazole", "r²SCAN+rVV10": -0.7, "rev-vdW-DF2": -0.57, "optB88-vdW": -0.81, "HSE06-D3(BJ)": -0.68}, {"member": "nPrCOOH [butanoic acid]", "r²SCAN+rVV10": -0.51, "rev-vdW-DF2": -0.39, "optB88-vdW": -0.55, "HSE06-D3(BJ)": -0.38}, {"member": "tBuCOOH [pivalic acid]", "r²SCAN+rVV10": -0.75, "rev-vdW-DF2": -0.59, "optB88-vdW": -0.82, "HSE06-D3(BJ)": -0.68}, {"member": "triazole [1,2,4-triazole]", "r²SCAN+rVV10": -0.63, "rev-vdW-DF2": -0.52, "optB88-vdW": -0.71, "HSE06-D3(BJ)": -0.62}]}, {"quantity": "the energy of the fastest reaction's top on the layer with one molecule missing, from the reactants, in eV"}]}